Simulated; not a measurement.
{"formula": "BaPd2S3", "space_group": "P4_12_12", "property": "Bader charges", "method": {"name": "r²SCAN, with Bader's analysis of the density", "program": "our DFT code", "known_error": "In our tests on over 100 crystals, our DFT code's and VASP's mean charges of an element differed by 0.01 e in the median, and by about 0.3 e at most, in perchlorates, where our DFT code's match a calculation with all the electrons."}, "notes": ["Sites are numbered by element in the order of the structure's list, and are given only where an element's atoms differ by 0.05 e or more.", "A Bader charge is not an oxidation state: in a salt it's usually smaller, and in an alloy it also counts how the atoms share the space.", "Our own script averages the atoms' charges, and gives any maximum of the density on a bond between two like atoms of a non-metal or metalloid to those atoms."], "structure": {"cell": {"a": 6.755, "c": 12.565}, "sites": [["Ba", "4a", 0.1934, 0.1934, 0], ["Pd", "8b", 0.0018, 0.2507, 0.3747], ["S", "4a", 0.749, 0.749, 0], ["S", "8b", 0.1832, 0.2522, 0.7499]], "relaxed_in": "r²SCAN", "starting_structure": "a guess, made by putting other elements into a known structure and scaling its cell"}, "values": {"mean_charges_e": {"Ba": 1.53, "Pd": 0.31, "S": -0.71}, "charges_of_unlike_sites_e": {"S1": -0.41, "S2": -0.87}, "mean_basin_volumes_Å3": {"Ba": 28.5, "Pd": 20.1, "S": 24.9}}, "ground_state": {"method": "r²SCAN", "program": "our DFT code", "energy_above_hull_meV_per_atom": 18, "magnetic_order": "none"}, "notes_on_the_results": {"notes": ["The remaining notes are on the crystal's structure and ground state.", "At its size, the gap in r²SCAN is typically 20 to 40% too narrow, by our tests, and can be under half the real one."]}, "run_times": {"this_property": ["Our DFT code, r²SCAN single point with Bader charges (24 atoms, 64 k-points): 43 s on 4 vCPUs (Intel Xeon)."]}}